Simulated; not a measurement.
{"material": "P6₃/mmc Zr(10-10) on Pnma Ca₂GeO₄(100)", "family": "metals on semiconductors and insulators", "design": {"substrate": "Ca2GeO4", "film": "Zr", "fit": 1}, "method": "One abrupt interface between two stoichiometric slabs in vacuum, at 0 K, with the film strained to the substrate. Indices are on the axes of each space group's standard setting. Each crystal was relaxed beforehand in r²SCAN+rVV10 in VASP. The learned potential PET-MAD ranked its faces and endings, and with D3 chose the arrangement, and but for magnetic metals and some other magnets set the film's thinning and inner displacements and each slab's far face, which DFT holds as they are. r²SCAN+rVV10 in our DFT code (PAW, 480 eV, dipole correction) relaxed up to 6 Å on each side of the interface, and the same atoms of each slab alone, for up to three pairs of endings. The values are those of the pair with the highest work of separation less the cost of its two cuts, which is the potential's less what the bare slabs gain in DFT. Band edges are those of the unstrained bulk crystals in HSE06, plus any spin–orbit shift from r²SCAN in VASP, lined up by the atoms' potentials in each slab's middle, and followed to the interface along any field there.", "check_against_measurements": {"summary": "The barriers were compared with published measurements on 249 pairs, whatever face was measured and with a pair's two barriers related by its measured gap, and were 0.45 eV off for electrons and 0.53 for holes (root mean square), with the largest misses on wide gaps. Their differences between two substrates under one metal beat predicting none, though for electrons only narrowly without the gaps of over 5 eV, but those between two metals on one substrate didn't: they were 0.44 eV off against 0.38, though 70% of those measured at 0.2 eV or more had the right sign. The works were compared with those of 62 pairs, mostly from liquid drops on ceramics or glass and then raised by 28% (the median by which the solid metals' calculated surface energies exceed their liquids' measured surface tensions), and were 0.76 J/m² too high on average, most of all on nitrides, SiC and diamond, and their differences were worse than predicting none (1.04 against 0.54 J/m²). The dipole is unchecked. Where two metals' barriers were calculated to differ by 0.65 eV or more, the measured difference was typically a third of that, so a ranking of metals is the calculation's, and may not hold in real contacts. The 25 electron barriers that were calculated at 0.6 eV or less, with 1.5 eV or more for holes, were 0.5 eV too low on average. About a fifth of the library was added after this comparison: most of its magnets, ordered alloys and semimetals, every crystal of over 24 atoms, and those with Pr, Nd or a noble gas. Eleven electron barriers with those metals, seven of them Cr's, were then 0.77 eV off, or 0.43 without Cr on BN, which was 2.2 eV too low. Three more were stopped unfinished.", "properties": {"electron barrier": {"bar": "missed, with an error in a change of substrate of 0.63 eV, against a bar of 0.40 and 1.31 for predicting no change", "least_change_taken_as_resolved": "0.65 eV"}, "hole barrier": {"bar": "missed, with an error in a change of substrate of 0.80 eV, against a bar of 0.40 and 1.71 for predicting no change", "least_change_taken_as_resolved": "0.8 eV"}}, "failed": {"a barrier's change between two metals on one substrate": "an error of 0.44 eV, against a bar of 0.40 and 0.38 for predicting no change", "work of separation": "an error in a change of 1.04 J/m², against a bar of 0.45 and 0.54 for predicting no change"}}, "known_limit": "Against measurements of liquid metals on crystals with a gap, this method's works of separation did worse than predicting no change. They are those of ideal, clean faces, and can be many times the measured ones, above all on diamond, SiC and nitrides.", "warnings": ["Only those faces of Ca₂GeO₄ that have small cells were tried, so it may have one of lower energy.", "Nothing tests how far the two crystals would react in time, or whether this interface could be grown. Other faces, endings or oxygen contents can give very different values."], "caution": "Some of these results are doubtful; see the notes after them.", "substrate": {"formula": "Ca2GeO4", "space_group": "Pnma", "lattice_lengths_A": [11.354, 6.769, 5.237], "face": "(100)", "cells_in_the_ending": 1, "outer_planes_before_relaxing": "Ca, O₂ at 0.6 Å, GeO at 1.4 Å, O at 2.0 Å", "on_the_relaxed_bare_face": "each element's outermost atom lies at a depth of 0.0 Å for Ca, 0.4 Å for O and 1.1 Å for Ge", "hse06_gap_eV": 5.45, "r2scan_rvv10_gap_without_spin_orbit_coupling_eV": 4.23, "spin_orbit_coupling_included": true, "bare_ionisation_energy_eV": 5.59, "bare_electron_affinity_eV": 0.13}, "film": {"formula": "Zr", "space_group": "P6_3/mmc", "lattice_lengths_A": [3.236, 3.236, 5.14], "face": "(10-10)", "cells_in_the_ending": 1, "outer_planes_before_relaxing": "Zr, Zr at 0.9 Å, Zr at 2.8 Å", "note": "The lattice lengths are the unstrained crystal's, and the bare levels the strained film's.", "bare_work_function_eV": 3.87}, "fit": "2 cells of Zr(10-10) on 1 of Ca₂GeO₄(100), with [0001] along [001], in 35.5 Å² and 76 atoms; the film is strained by +4.6% and +1.9% in the plane and −2.3% along its normal", "values": {"electron_barrier_eV": 0.7, "hole_barrier_eV": 4.76, "work_of_separation_J_per_m2": 1.57, "shortest_distance_across_A": 2.22, "interface_dipole_eV": 3.04}, "standard_errors": {}, "definitions": {"electron_barrier_eV": "The substrate's conduction edge less the Fermi level.", "hole_barrier_eV": "The Fermi level less the substrate's valence edge.", "work_of_separation_J_per_m2": "The energy to part the interface into two relaxed slabs, with the film still strained.", "shortest_distance_across_A": "The shortest distance between an atom of the substrate and one of the film.", "interface_dipole_eV": "How far joining raises the film's levels against the substrate's, from where a common vacuum level puts them."}, "search": ["the learned potential PET-MAD, with D3's dispersion, relaxed 32 placings, and has a work of separation of 1.69 J/m² for this one", "Ca₂GeO₄ ends, before relaxing and in one cell of its face, in Ca, O₂ at 0.6 Å, GeO at 1.4 Å, O at 2.0 Å", "Zr ends, before relaxing and in one cell of its face, in Zr, Zr at 0.9 Å, Zr at 2.8 Å"], "other_endings": [], "bonding": "shortest distance across 2.22 Å (Zr–O, the film's atom first); contacts within 1.17 times their covalent radii and 0.7 Å of both atoms' shortest: Zr–O 5.6 per nm² at 2.22 Å, Zr–Ca 2.8 per nm² at 3.02 Å", "structure": {"cell_A": [[5.237, 0.0, 0.0], [0.0, 6.769, 0.0], [0.0, 0.0, 48.0]], "symbols": "Ca O O Ge O O Ca Ca O O Ge O O Ca Ca O O Ge O O Ca Ca O O Ge O O Ca Ca O O Ge O O Ca Ca O O Ge O O Ca Ca O O Ge O O Ca Ca O O Ge O O Ca Zr Zr Zr Zr Zr Zr Zr Zr Zr Zr Zr Zr Zr Zr Zr Zr Zr Zr Zr Zr", "substrate_atoms": 56, "positions_from_the_learned_potential_A": [[2.79, 1.69, 6.55], [3.72, 3.6, 6.93], [3.72, 6.56, 6.93], [3.05, 5.08, 7.64], [1.34, 5.08, 7.83], [1.48, 1.69, 8.24], [0.05, 6.72, 8.74], [0.05, 3.43, 8.74], [3.82, 5.07, 9.26], [4.01, 1.69, 9.75], [2.27, 1.69, 9.87], [1.5, 3.08, 10.62], [1.5, 0.3, 10.62], [2.6, 5.08, 11.2], [5.2, 1.69, 11.88], [4.11, 3.68, 12.53], [4.11, 6.48, 12.53], [4.88, 5.08, 13.3], [1.39, 5.08, 13.33], [1.11, 1.69, 13.86], [2.62, 0.0, 14.39], [2.62, 3.38, 14.39], [4.13, 5.08, 14.92], [3.85, 1.69, 15.44], [0.36, 1.69, 15.48], [1.13, 3.09, 16.25], [1.13, 0.29, 16.25], [0.04, 5.08, 16.89], [2.66, 1.69, 17.56], [3.75, 3.68, 18.2], [3.75, 6.48, 18.2], [2.98, 5.08, 18.97], [1.23, 5.08, 19.01], [1.51, 1.69, 19.54], [0.0, 0.0, 20.07], [0.0, 3.38, 20.07], [3.73, 5.08, 20.59], [4.0, 1.69, 21.12], [2.26, 1.69, 21.16], [1.49, 3.09, 21.93], [1.49, 0.29, 21.93], [2.58, 5.08, 22.57], [5.23, 1.69, 23.23], [4.12, 3.66, 23.84], [4.12, 6.49, 23.84], [4.89, 5.08, 24.55], [1.38, 5.08, 24.72], [1.14, 1.69, 25.39], [2.65, 0.03, 25.73], [2.65, 3.35, 25.73], [4.06, 5.08, 26.14], [3.92, 1.69, 26.77], [0.4, 1.69, 27.01], [1.12, 3.17, 27.77], [1.12, 0.21, 27.77], [4.96, 5.07, 28.04], [4.35, 1.68, 41.45], [1.73, 6.76, 40.81], [4.34, 6.77, 38.94], [1.72, 5.07, 38.21], [4.34, 1.7, 36.27], [1.72, 6.77, 35.44], [4.34, 0.04, 33.56], [1.75, 5.07, 32.74], [4.32, 1.69, 30.88], [1.75, 6.71, 29.87], [4.35, 5.07, 41.45], [1.73, 3.37, 40.81], [4.34, 3.38, 38.94], [1.72, 1.69, 38.21], [4.34, 5.08, 36.27], [1.72, 3.38, 35.44], [4.34, 3.34, 33.56], [1.72, 1.69, 32.62], [4.38, 5.07, 31.03], [1.75, 3.44, 29.87]], "relaxed_positions_A": [[2.79, 1.69, 6.55], [3.72, 3.6, 6.93], [3.72, 6.56, 6.93], [3.05, 5.08, 7.64], [1.34, 5.08, 7.83], [1.48, 1.69, 8.24], [0.05, 6.72, 8.74], [0.05, 3.43, 8.74], [3.82, 5.07, 9.26], [4.01, 1.69, 9.75], [2.27, 1.69, 9.87], [1.5, 3.08, 10.62], [1.5, 0.3, 10.62], [2.6, 5.08, 11.2], [5.2, 1.69, 11.88], [4.11, 3.68, 12.53], [4.11, 6.48, 12.53], [4.88, 5.08, 13.3], [1.39, 5.08, 13.33], [1.11, 1.69, 13.86], [2.62, 0.0, 14.39], [2.62, 3.38, 14.39], [4.13, 5.08, 14.92], [3.85, 1.69, 15.44], [0.36, 1.69, 15.48], [1.13, 3.09, 16.25], [1.13, 0.29, 16.25], [0.04, 5.08, 16.89], [2.66, 1.69, 17.56], [3.75, 3.68, 18.2], [3.75, 6.48, 18.2], [2.98, 5.08, 18.97], [1.23, 5.08, 19.01], [1.51, 1.69, 19.54], [0.0, 0.0, 20.07], [0.0, 3.38, 20.07], [3.73, 5.08, 20.59], [4.0, 1.69, 21.12], [2.26, 1.69, 21.16], [1.49, 3.09, 21.93], [1.49, 0.29, 21.93], [2.58, 5.08, 22.57], [5.23, 1.69, 23.27], [4.12, 3.67, 23.81], [4.12, 6.49, 23.81], [4.89, 5.08, 24.53], [1.38, 5.08, 24.69], [1.15, 1.69, 25.36], [2.64, 0.02, 25.76], [2.64, 3.36, 25.76], [4.08, 5.08, 26.11], [3.93, 1.69, 26.7], [0.4, 1.69, 26.98], [1.12, 3.15, 27.74], [1.12, 0.23, 27.74], [4.97, 5.07, 28.03], [4.35, 1.68, 41.42], [1.73, 6.75, 40.77], [4.34, 6.76, 38.9], [1.72, 5.07, 38.17], [4.35, 1.69, 36.24], [1.73, 6.77, 35.4], [4.35, 0.05, 33.52], [1.76, 5.07, 32.7], [4.34, 1.69, 30.86], [1.79, 6.71, 29.84], [4.35, 5.07, 41.42], [1.73, 3.37, 40.77], [4.34, 3.38, 38.9], [1.72, 1.69, 38.17], [4.35, 5.08, 36.24], [1.73, 3.38, 35.4], [4.35, 3.34, 33.52], [1.73, 1.69, 32.57], [4.36, 5.08, 30.99], [1.79, 3.44, 29.84]], "largest_force_eV_per_A": 0.027}, "notes_on_the_results": {"warnings": ["The slab of Ca₂GeO₄ carries a field, by which its levels are put 0.22 eV lower at the interface than in its middle. The values are less sure for that."]}, "run_times": ["structure search with the learned potential PET-MAD and D3 (76 atoms): 132 s on 16 vCPUs (AMD EPYC).", "r²SCAN+rVV10 potentials and edges of a bulk crystal in our DFT code (28 atoms): 8 s on 16 vCPUs (AMD EPYC).", "HSE06 band edges of a bulk crystal in our DFT code (28 atoms): 22 s on 60 vCPUs (AMD EPYC).", "r²SCAN+rVV10 relaxation of a slab in our DFT code (76 atoms): 618 s on 16 vCPUs (Intel Xeon).", "r²SCAN+rVV10 single point of a slab in our DFT code, 3 runs (20 to 76 atoms): 34 to 180 s each on 16 vCPUs (Intel Xeon).", "r²SCAN+rVV10 relaxation of a slab in our DFT code, 2 runs (20 to 56 atoms): 85 to 95 s each on 16 vCPUs (Intel Xeon)."]}